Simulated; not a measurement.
{"series": "Clusters of 2 atoms on bare InP(110)", "what_changes": "the metal", "about": "These values are gathered from the members' own records, and the series may have further members that aren't given here. A pair of members is compared in the methods that have both. The methods disagree on it if two put it in opposite orders, each by more than any stated margin, and it's otherwise too close to tell if one is within that margin. Signs are counted likewise. A percentage is null where the mean size is within the margin. Agreement between methods doesn't show that they're right.", "quantities": [{"quantity": "binding per atom, against lone adatoms, in eV", "methods_and_checks": ["Slab DFT in our DFT code, on the lowest flat and heaped clusters that a search with learned potentials and DFT found. Each semilocal method relaxed those, and any hybrid's or VASP's values are single points. A positive binding is a gain. One that breaks or much stretches a bond of the slab counts as reacted, and is used only where no other was found, or where most clusters react. A cluster is heaped if an atom sits on top of others, or stands over 1.2 Å above one and clearly further from the slab, so an upright one counts. Any other is called flat, and can be tilted, puckered or even three-dimensional. Either may be a saddle. This method missed our own marks against measurements. In r²SCAN+rVV10, dimers' binding on metals had a median error of 47% (0.09 eV; always guessing the measured median gives 34%), too strong in 6 of 14, with the right sign in 10 of 11 changes over 0.1 eV. Lone atoms' binding, nearly all on metals, had a median error of 26% (0.53 eV; always guessing the measured median gives 15%), too strong in 21 of 26, with the right sign in 48 of 62 changes over 0.1 eV. Whether the flat cluster of six is the lower gave the observed wetting in 50 of 59 pairs, and wrongly said 'wets' in 9 and 'does not wet' in 0, while guessing that metals alone are wetted gets 50. No nitride, silica or passivated face was among these. The search can miss a form's lowest cluster, and the slab, its mesh or a sheet's cell can be too small. A search of twice the effort from another seed, on 25 random pairs whose surface mostly stays intact, ended over 0.1 eV lower for 8 of 129 structures and as much higher for 1 (by at most 1.2 eV, or 11% of that one's binding against free atoms). It found 6 forms that the first hadn't, and missed 3. With a denser mesh (and a metal one layer thicker) or a wider sheet, the binding per atom of 12 clusters of four against free atoms moved by at most 0.09 eV (2%). Heaped less flat moved by at most 0.11 eV (10% of its mean size), but for one case whose new search missed the lowest heap, by 2.0 eV."], "members": [{"member": "Ag", "r²SCAN+rVV10": 0.51, "PBEsol": 0.5, "rev-vdW-DF2": 0.48, "HSE06+D3(BJ)": 0.57}, {"member": "Al", "note": "Its flat form's atoms differ in height by 1.4 Å, so that form isn't a level layer. Its own record lists doubts.", "r²SCAN+rVV10": 0.12, "PBEsol": 0.13, "rev-vdW-DF2": 0.1, "HSE06+D3(BJ)": 0.17}, {"member": "Au", "note": "Its own record lists doubts.", "r²SCAN+rVV10": 0.55, "PBEsol": 0.58, "rev-vdW-DF2": 0.49, "HSE06+D3(BJ)": 0.6}, {"member": "Bi", "r²SCAN+rVV10": 0.26, "PBEsol": 0.34, "rev-vdW-DF2": 0.25, "HSE06+D3(BJ)": 0.31}, {"member": "Co", "note": "In PBEsol and rev-vdW-DF2 its lone adatom is another, from a wider search. The surface reacts, and a lower structure may well have been missed.", "r²SCAN+rVV10": 0.2, "PBEsol": 0.57, "rev-vdW-DF2": 0.39, "HSE06+D3(BJ)": -0.16}, {"member": "Cu", "note": "In r²SCAN+rVV10 the lone adatom has sunk into the surface, while 2 of the 2 atoms of the cluster that the energies use lie over 1.5 Å higher. So its bindings against lone adatoms include the cost of bringing those up, and don't say how atoms bind when they meet on top of the surface. A reacted structure lies 0.5 eV lower in r²SCAN+rVV10. Its own record lists doubts.", "r²SCAN+rVV10": 0.45, "PBEsol": 0.38, "rev-vdW-DF2": 0.52, "HSE06+D3(BJ)": 0.51}, {"member": "Fe", "note": "The cluster that the energies use lies wholly beneath the slab's top layer, so they say nothing of how the metal binds to this surface or wets it. In PBEsol and rev-vdW-DF2 a structure is from another search. The surface reacts, and a lower structure may well have been missed.", "r²SCAN+rVV10": 0.11, "PBEsol": 0.32, "rev-vdW-DF2": 0.14, "HSE06+D3(BJ)": -0.17}, {"member": "In", "note": "Its flat form's atoms differ in height by 1.5 Å, so that form isn't a level layer.", "r²SCAN+rVV10": 0.11, "PBEsol": 0.15, "rev-vdW-DF2": 0.11, "HSE06+D3(BJ)": 0.13}, {"member": "Ir", "note": "The surface reacts, and a lower structure may well have been missed.", "r²SCAN+rVV10": 0.41, "PBEsol": 0.42, "rev-vdW-DF2": 0.25, "HSE06+D3(BJ)": 0.54}, {"member": "Mg", "note": "Its flat form's atoms differ in height by 1.0 Å, so that form isn't a level layer. Its own record lists doubts.", "r²SCAN+rVV10": -0.25, "PBEsol": -0.23, "rev-vdW-DF2": -0.21, "HSE06+D3(BJ)": -0.22}, {"member": "Mn", "note": "A reacted structure lies 0.5 eV lower in r²SCAN+rVV10. Its own record lists doubts.", "r²SCAN+rVV10": 0.1, "PBEsol": 0.36, "rev-vdW-DF2": 0.34, "HSE06+D3(BJ)": -0.05}, {"member": "Mo", "note": "The cluster that the energies use lies wholly beneath the slab's top layer, so they say nothing of how the metal binds to this surface or wets it. The surface reacts, and a lower structure may well have been missed.", "r²SCAN+rVV10": 0.65, "PBEsol": 0.66, "rev-vdW-DF2": 0.44, "HSE06+D3(BJ)": 0.54}, {"member": "Nb", "note": "The cluster that the energies use lies wholly beneath the slab's top layer, so they say nothing of how the metal binds to this surface or wets it. The surface reacts, and a lower structure may well have been missed.", "r²SCAN+rVV10": 0.23, "PBEsol": 0.59, "rev-vdW-DF2": 0.28, "HSE06+D3(BJ)": 0.43}, {"member": "Ni", "note": "In r²SCAN+rVV10 the lone adatom has sunk into the surface, while 1 of the 2 atoms of the cluster that the energies use lies over 1.5 Å higher. So its bindings against lone adatoms include the cost of bringing those up, and don't say how atoms bind when they meet on top of the surface. The surface reacts, and a lower structure may well have been missed.", "r²SCAN+rVV10": 0.51, "PBEsol": 0.48, "rev-vdW-DF2": 0.69, "HSE06+D3(BJ)": 0.3}, {"member": "Pd", "note": "In r²SCAN+rVV10 the lone adatom has sunk into the surface, while 1 of the 2 atoms of the cluster that the energies use lies over 1.5 Å higher. So its bindings against lone adatoms include the cost of bringing those up, and don't say how atoms bind when they meet on top of the surface. The surface reacts, and a lower structure may well have been missed.", "r²SCAN+rVV10": 0.12, "PBEsol": 0.06, "rev-vdW-DF2": 0.19, "HSE06+D3(BJ)": 0.08}, {"member": "Pt", "note": "The surface reacts, and a lower structure may well have been missed.", "r²SCAN+rVV10": 0.12, "PBEsol": 0.05, "rev-vdW-DF2": -0.03, "HSE06+D3(BJ)": 0.18}, {"member": "Re", "note": "In rev-vdW-DF2 its lone adatom is another, from a wider search. The surface reacts, and a lower structure may well have been missed.", "r²SCAN+rVV10": 1.03, "PBEsol": 1.13, "rev-vdW-DF2": 1.0, "HSE06+D3(BJ)": 1.18}, {"member": "Rh", "note": "The surface reacts, and a lower structure may well have been missed.", "r²SCAN+rVV10": 0.62, "PBEsol": 0.62, "rev-vdW-DF2": 0.46, "HSE06+D3(BJ)": 0.76}, {"member": "Ru", "note": "The surface reacts, and a lower structure may well have been missed.", "r²SCAN+rVV10": 0.3, "PBEsol": 0.4, "rev-vdW-DF2": 0.02, "HSE06+D3(BJ)": 0.2}, {"member": "Sb", "r²SCAN+rVV10": 0.34, "PBEsol": 0.41, "rev-vdW-DF2": 0.33, "HSE06+D3(BJ)": 0.38}, {"member": "Ta", "note": "In rev-vdW-DF2 its lone adatom is another, from a wider search. The surface reacts, and a lower structure may well have been missed.", "r²SCAN+rVV10": 0.75, "rev-vdW-DF2": 0.83, "HSE06+D3(BJ)": 0.75}, {"member": "Ti", "note": "The surface reacts, and a lower structure may well have been missed.", "r²SCAN+rVV10": 0.08, "PBEsol": 0.46, "rev-vdW-DF2": 0.3, "HSE06+D3(BJ)": 0.01}, {"member": "W", "note": "The cluster that the energies use lies wholly beneath the slab's top layer, so they say nothing of how the metal binds to this surface or wets it. The surface reacts, and a lower structure may well have been missed.", "r²SCAN+rVV10": 0.52, "PBEsol": 0.59, "rev-vdW-DF2": 0.46, "HSE06+D3(BJ)": 0.57}, {"member": "Zn", "note": "Its own record lists doubts.", "r²SCAN+rVV10": -0.07, "PBEsol": -0.04, "HSE06+D3(BJ)": -0.07}], "agreement": {"margin": 0.04, "all methods": {"on_each_member's_sign": {"agree": 17, "disagree": 3, "too_close_to_tell": 4}, "on_each_pair's_order": {"agree": 168, "disagree": 65, "too_close_to_tell": 43}}, "HSE06+D3(BJ) against r²SCAN+rVV10": {"on_each_member's_sign": {"agree": 20, "disagree": 3, "too_close_to_tell": 1}, "on_each_pair's_order": {"agree": 216, "disagree": 15, "too_close_to_tell": 45}, "mean_difference": -0.00958, "mean_absolute_difference_as_percent_of_the_mean_size": 28.7, "mean_absolute_difference_in_changes_between_members_as_percent_of_their_mean_size": 45.5}, "PBEsol against r²SCAN+rVV10": {"on_each_member's_sign": {"agree": 22, "disagree": 0, "too_close_to_tell": 1}, "on_each_pair's_order": {"agree": 184, "disagree": 17, "too_close_to_tell": 52}, "mean_difference": 0.083, "mean_absolute_difference_as_percent_of_the_mean_size": 31.2, "mean_absolute_difference_in_changes_between_members_as_percent_of_their_mean_size": 47.1}, "rev-vdW-DF2 against r²SCAN+rVV10": {"on_each_member's_sign": {"agree": 21, "disagree": 0, "too_close_to_tell": 2}, "on_each_pair's_order": {"agree": 185, "disagree": 23, "too_close_to_tell": 45}, "mean_difference": -0.000435, "mean_absolute_difference_as_percent_of_the_mean_size": 28.2, "mean_absolute_difference_in_changes_between_members_as_percent_of_their_mean_size": 48.9}}}, {"quantity": "energy per atom over the bulk metal, in eV", "methods_and_checks": ["Slab DFT in our DFT code, on the lowest flat and heaped clusters that a search with learned potentials and DFT found. Each semilocal method relaxed those, and any hybrid's or VASP's values are single points. A positive binding is a gain. One that breaks or much stretches a bond of the slab counts as reacted, and is used only where no other was found, or where most clusters react. A cluster is heaped if an atom sits on top of others, or stands over 1.2 Å above one and clearly further from the slab, so an upright one counts. Any other is called flat, and can be tilted, puckered or even three-dimensional. Either may be a saddle. This method missed our own marks against measurements. In r²SCAN+rVV10, dimers' binding on metals had a median error of 47% (0.09 eV; always guessing the measured median gives 34%), too strong in 6 of 14, with the right sign in 10 of 11 changes over 0.1 eV. Lone atoms' binding, nearly all on metals, had a median error of 26% (0.53 eV; always guessing the measured median gives 15%), too strong in 21 of 26, with the right sign in 48 of 62 changes over 0.1 eV. Whether the flat cluster of six is the lower gave the observed wetting in 50 of 59 pairs, and wrongly said 'wets' in 9 and 'does not wet' in 0, while guessing that metals alone are wetted gets 50. No nitride, silica or passivated face was among these. The search can miss a form's lowest cluster, and the slab, its mesh or a sheet's cell can be too small. A search of twice the effort from another seed, on 25 random pairs whose surface mostly stays intact, ended over 0.1 eV lower for 8 of 129 structures and as much higher for 1 (by at most 1.2 eV, or 11% of that one's binding against free atoms). It found 6 forms that the first hadn't, and missed 3. With a denser mesh (and a metal one layer thicker) or a wider sheet, the binding per atom of 12 clusters of four against free atoms moved by at most 0.09 eV (2%). Heaped less flat moved by at most 0.11 eV (10% of its mean size), but for one case whose new search missed the lowest heap, by 2.0 eV."], "members": [{"member": "Ag", "r²SCAN+rVV10": 0.7, "PBEsol": 0.64, "rev-vdW-DF2": 0.59}, {"member": "Al", "note": "Its flat form's atoms differ in height by 1.4 Å, so that form isn't a level layer. Its own record lists doubts.", "r²SCAN+rVV10": 1.04, "PBEsol": 0.99, "rev-vdW-DF2": 0.8}, {"member": "Au", "note": "Its own record lists doubts.", "r²SCAN+rVV10": 0.65, "PBEsol": 0.56, "rev-vdW-DF2": 0.52}, {"member": "Co", "note": "In PBEsol and rev-vdW-DF2 its lone adatom is another, from a wider search. The surface reacts, and a lower structure may well have been missed.", "r²SCAN+rVV10": 1.15, "PBEsol": 0.77, "rev-vdW-DF2": 0.72}, {"member": "Cu", "note": "A reacted structure lies 0.5 eV lower in r²SCAN+rVV10. Its own record lists doubts.", "r²SCAN+rVV10": 0.94, "PBEsol": 0.89, "rev-vdW-DF2": 0.77}, {"member": "Fe", "note": "The cluster that the energies use lies wholly beneath the slab's top layer, so they say nothing of how the metal binds to this surface or wets it. In PBEsol and rev-vdW-DF2 a structure is from another search. The surface reacts, and a lower structure may well have been missed.", "r²SCAN+rVV10": 1.08, "PBEsol": 1.04, "rev-vdW-DF2": 1.01}, {"member": "Ir", "note": "The surface reacts, and a lower structure may well have been missed.", "r²SCAN+rVV10": 0.83, "PBEsol": 0.66, "rev-vdW-DF2": 0.61}, {"member": "Mg", "note": "Its flat form's atoms differ in height by 1.0 Å, so that form isn't a level layer. Its own record lists doubts.", "r²SCAN+rVV10": 0.24, "PBEsol": 0.26, "rev-vdW-DF2": 0.1}, {"member": "Mo", "note": "The cluster that the energies use lies wholly beneath the slab's top layer, so they say nothing of how the metal binds to this surface or wets it. The surface reacts, and a lower structure may well have been missed.", "r²SCAN+rVV10": 1.64, "PBEsol": 1.34, "rev-vdW-DF2": 1.44}, {"member": "Nb", "note": "The cluster that the energies use lies wholly beneath the slab's top layer, so they say nothing of how the metal binds to this surface or wets it. The surface reacts, and a lower structure may well have been missed.", "r²SCAN+rVV10": 0.86, "PBEsol": 0.63, "rev-vdW-DF2": 0.68}, {"member": "Ni", "note": "The surface reacts, and a lower structure may well have been missed.", "r²SCAN+rVV10": 0.56, "PBEsol": 0.29, "rev-vdW-DF2": 0.28}, {"member": "Pd", "note": "The surface reacts, and a lower structure may well have been missed.", "r²SCAN+rVV10": 0.43, "PBEsol": 0.25, "rev-vdW-DF2": 0.35}, {"member": "Pt", "note": "The surface reacts, and a lower structure may well have been missed.", "r²SCAN+rVV10": 0.34, "PBEsol": 0.16, "rev-vdW-DF2": 0.16}, {"member": "Re", "note": "In rev-vdW-DF2 its lone adatom is another, from a wider search. The surface reacts, and a lower structure may well have been missed.", "r²SCAN+rVV10": 2.37, "PBEsol": 2.03, "rev-vdW-DF2": 2.01}, {"member": "Rh", "note": "The surface reacts, and a lower structure may well have been missed.", "r²SCAN+rVV10": 0.35, "PBEsol": 0.19, "rev-vdW-DF2": 0.18}, {"member": "Ru", "note": "The surface reacts, and a lower structure may well have been missed.", "r²SCAN+rVV10": 1.48, "PBEsol": 1.23, "rev-vdW-DF2": 1.34}, {"member": "Ta", "note": "In rev-vdW-DF2 its lone adatom is another, from a wider search. The surface reacts, and a lower structure may well have been missed.", "r²SCAN+rVV10": 1.61, "PBEsol": 1.45, "rev-vdW-DF2": 1.35}, {"member": "Ti", "note": "The surface reacts, and a lower structure may well have been missed.", "r²SCAN+rVV10": 0.48, "PBEsol": 0.41, "rev-vdW-DF2": 0.3}, {"member": "W", "note": "The cluster that the energies use lies wholly beneath the slab's top layer, so they say nothing of how the metal binds to this surface or wets it. The surface reacts, and a lower structure may well have been missed.", "r²SCAN+rVV10": 2.43, "PBEsol": 2.01, "rev-vdW-DF2": 1.96}, {"member": "Zn", "note": "Its own record lists doubts.", "r²SCAN+rVV10": 0.65, "PBEsol": 0.62}], "agreement": {"margin": 0.04, "all methods": {"on_each_member's_sign": {"agree": 20, "disagree": 0}, "on_each_pair's_order": {"agree": 166, "disagree": 10, "too_close_to_tell": 14}}, "PBEsol against r²SCAN+rVV10": {"on_each_member's_sign": {"agree": 20, "disagree": 0}, "on_each_pair's_order": {"agree": 170, "disagree": 6, "too_close_to_tell": 14}, "mean_difference": -0.171, "mean_absolute_difference_as_percent_of_the_mean_size": 17.4, "mean_absolute_difference_in_changes_between_members_as_percent_of_their_mean_size": 21.0}, "rev-vdW-DF2 against r²SCAN+rVV10": {"on_each_member's_sign": {"agree": 19, "disagree": 0}, "on_each_pair's_order": {"agree": 156, "disagree": 6, "too_close_to_tell": 9}, "mean_difference": -0.211, "mean_absolute_difference_as_percent_of_the_mean_size": 20.9, "mean_absolute_difference_in_changes_between_members_as_percent_of_their_mean_size": 16.7}}}, {"quantity": "heaped less flat, for the whole cluster (positive if flat is lower), in eV", "methods_and_checks": ["Slab DFT in our DFT code, on the lowest flat and heaped clusters that a search with learned potentials and DFT found. Each semilocal method relaxed those, and any hybrid's or VASP's values are single points. A positive binding is a gain. One that breaks or much stretches a bond of the slab counts as reacted, and is used only where no other was found, or where most clusters react. A cluster is heaped if an atom sits on top of others, or stands over 1.2 Å above one and clearly further from the slab, so an upright one counts. Any other is called flat, and can be tilted, puckered or even three-dimensional. Either may be a saddle. This method missed our own marks against measurements. In r²SCAN+rVV10, dimers' binding on metals had a median error of 47% (0.09 eV; always guessing the measured median gives 34%), too strong in 6 of 14, with the right sign in 10 of 11 changes over 0.1 eV. Lone atoms' binding, nearly all on metals, had a median error of 26% (0.53 eV; always guessing the measured median gives 15%), too strong in 21 of 26, with the right sign in 48 of 62 changes over 0.1 eV. Whether the flat cluster of six is the lower gave the observed wetting in 50 of 59 pairs, and wrongly said 'wets' in 9 and 'does not wet' in 0, while guessing that metals alone are wetted gets 50. No nitride, silica or passivated face was among these. The search can miss a form's lowest cluster, and the slab, its mesh or a sheet's cell can be too small. A search of twice the effort from another seed, on 25 random pairs whose surface mostly stays intact, ended over 0.1 eV lower for 8 of 129 structures and as much higher for 1 (by at most 1.2 eV, or 11% of that one's binding against free atoms). It found 6 forms that the first hadn't, and missed 3. With a denser mesh (and a metal one layer thicker) or a wider sheet, the binding per atom of 12 clusters of four against free atoms moved by at most 0.09 eV (2%). Heaped less flat moved by at most 0.11 eV (10% of its mean size), but for one case whose new search missed the lowest heap, by 2.0 eV."], "members": [{"member": "Au", "note": "Its own record lists doubts.", "r²SCAN+rVV10": 1.69, "PBEsol": 1.63, "HSE06+D3(BJ)": 1.69}, {"member": "Bi", "r²SCAN+rVV10": 0.89, "PBEsol": 1.16, "rev-vdW-DF2": 0.99, "HSE06+D3(BJ)": 1.03}, {"member": "Cu", "note": "A reacted structure lies 0.5 eV lower in r²SCAN+rVV10. Its own record lists doubts.", "r²SCAN+rVV10": 0.94, "PBEsol": 0.84, "rev-vdW-DF2": 0.82, "HSE06+D3(BJ)": 0.88}, {"member": "Mg", "note": "Its flat form's atoms differ in height by 1.0 Å, so that form isn't a level layer. Its own record lists doubts.", "r²SCAN+rVV10": 0.91, "PBEsol": 0.81, "rev-vdW-DF2": 0.71, "HSE06+D3(BJ)": 0.77}, {"member": "Sb", "r²SCAN+rVV10": 0.95, "PBEsol": 1.19, "rev-vdW-DF2": 1.04, "HSE06+D3(BJ)": 1.01}, {"member": "Zn", "note": "Its own record lists doubts.", "r²SCAN+rVV10": 0.55, "PBEsol": 0.54, "HSE06+D3(BJ)": 0.46}], "agreement": {"margin": 0.05, "all methods": {"on_each_member's_sign": {"agree": 6, "disagree": 0}, "on_each_pair's_order": {"agree": 9, "disagree": 0, "too_close_to_tell": 6}}, "PBEsol against r²SCAN+rVV10": {"on_each_member's_sign": {"agree": 6, "disagree": 0}, "on_each_pair's_order": {"agree": 9, "disagree": 0, "too_close_to_tell": 6}, "mean_difference": 0.04, "mean_absolute_difference_as_percent_of_the_mean_size": 13.2, "mean_absolute_difference_in_changes_between_members_as_percent_of_their_mean_size": 49.4}, "HSE06+D3(BJ) against r²SCAN+rVV10": {"on_each_member's_sign": {"agree": 6, "disagree": 0}, "on_each_pair's_order": {"agree": 9, "disagree": 0, "too_close_to_tell": 6}, "mean_difference": -0.015, "mean_absolute_difference_as_percent_of_the_mean_size": 8.3, "mean_absolute_difference_in_changes_between_members_as_percent_of_their_mean_size": 32.3}, "rev-vdW-DF2 against r²SCAN+rVV10": {"on_each_member's_sign": {"agree": 4, "disagree": 0}, "on_each_pair's_order": {"agree": 0, "disagree": 0, "too_close_to_tell": 6}, "mean_difference": -0.0325, "mean_absolute_difference_as_percent_of_the_mean_size": 13.8, "mean_absolute_difference_in_changes_between_members_as_percent_of_their_mean_size": null}}}]}